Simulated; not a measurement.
{"series": "Adsorption of compounds of Ga on hydroxylated monoclinic ZrO₂(-111), with 4.5 bridging OH per nm²", "what_changes": "the ligands", "about": "These values are gathered from the members' own records, and the series may have further members that aren't given here. A pair of members is compared in the methods that have both. The methods disagree on it if two put it in opposite orders, each by more than any stated margin, and it's otherwise too close to tell if one is within that margin. Signs are counted likewise. A percentage is null where the mean size is within the margin. Agreement between methods doesn't show that they're right.", "quantities": [{"quantity": "adsorption energy, in eV", "methods_and_checks": ["Plane-wave PAW DFT, with one adsorbate in a periodic slab's cell. A learned potential proposed the poses, r²SCAN+rVV10 relaxed the best, and the other functionals took its lowest structure, which they relaxed again on metals and left as it was elsewhere, so another form may be lower in them. Each value is for the lowest structure found in which the adsorbate stays whole, counted from the clean slab and the free adsorbate, and is negative for binding. A member that reacted in every start, or in effect in its lowest structure, is missing. Reactions weren't searched for and no barrier was calculated, so a member with no remark on a lower product may be only metastable too. Members can also differ in their cell, as each one's coverage shows, and unlike surfaces in their slab's thickness and in how fully they're ended."], "members": [{"member": "GaCl3", "note": "0.8 per nm²; Cl bonded to the surface's Zr at 2.73 Å, hydrogen-bonded, with 1 Zr–O bond of the slab opened; counted from the monomer, though its vapour can be largely dimers; its class is unchecked against measurements", "r²SCAN+rVV10": -2.92, "rev-vdW-DF2": -2.44, "RPBE-D3": -2.2, "HSE06-D3": -3.18, "ωB97M-V": -2.97}, {"member": "GaMe3", "note": "0.8 per nm²; Ga bonded to the surface's O at 2.04 Å, with 1 Zr–O bond of the slab opened; its class is unchecked against measurements", "r²SCAN+rVV10": -1.37, "rev-vdW-DF2": -1.05, "RPBE-D3": -1.1, "HSE06-D3": -1.5, "ωB97M-V": -1.37}, {"member": "GaEt3", "note": "0.8 per nm²; Ga bonded to the surface's O at 2.02 Å, with 1 Zr–O bond of the slab opened; its class is unchecked against measurements", "r²SCAN+rVV10": -1.59, "rev-vdW-DF2": -1.23, "RPBE-D3": -1.31, "HSE06-D3": -1.8, "ωB97M-V": -1.64}], "agreement": {"margin": 0.05, "all methods": {"on_each_member's_sign": {"agree": 3, "disagree": 0}, "on_each_pair's_order": {"agree": 3, "disagree": 0}}, "rev-vdW-DF2 against r²SCAN+rVV10": {"on_each_member's_sign": {"agree": 3, "disagree": 0}, "on_each_pair's_order": {"agree": 3, "disagree": 0}, "mean_difference": 0.387, "mean_absolute_difference_as_percent_of_the_mean_size": 19.7, "mean_absolute_difference_in_changes_between_members_as_percent_of_their_mean_size": 10.3}, "RPBE-D3 against r²SCAN+rVV10": {"on_each_member's_sign": {"agree": 3, "disagree": 0}, "on_each_pair's_order": {"agree": 3, "disagree": 0}, "mean_difference": 0.423, "mean_absolute_difference_as_percent_of_the_mean_size": 21.6, "mean_absolute_difference_in_changes_between_members_as_percent_of_their_mean_size": 29.0}, "HSE06-D3 against r²SCAN+rVV10": {"on_each_member's_sign": {"agree": 3, "disagree": 0}, "on_each_pair's_order": {"agree": 3, "disagree": 0}, "mean_difference": -0.2, "mean_absolute_difference_as_percent_of_the_mean_size": 10.2, "mean_absolute_difference_in_changes_between_members_as_percent_of_their_mean_size": 8.4}, "ωB97M-V against r²SCAN+rVV10": {"on_each_member's_sign": {"agree": 3, "disagree": 0}, "on_each_pair's_order": {"agree": 3, "disagree": 0}, "mean_difference": -0.0333, "mean_absolute_difference_as_percent_of_the_mean_size": 1.7, "mean_absolute_difference_in_changes_between_members_as_percent_of_their_mean_size": 3.2}}}]}